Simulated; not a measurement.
{"material": "Pnma Sr₃SiO(001) on Pm-3m SrTiO₃(110)", "family": "junctions of semiconductors and insulators", "design": {"substrate": "SrTiO3", "film": "Sr3SiO", "fit": 1}, "method": "One abrupt interface between two stoichiometric slabs in vacuum, at 0 K, with the film strained to the substrate. Indices are on the axes of each space group's standard setting. Each crystal was relaxed beforehand in r²SCAN+rVV10 in VASP. The learned potential PET-MAD ranked its faces and endings, and with D3 chose the arrangement, and but for magnetic metals and some other magnets set the film's thinning and inner displacements and each slab's far face, which DFT holds as they are. r²SCAN+rVV10 in our DFT code (PAW, 480 eV, dipole correction) relaxed up to 6 Å on each side of the interface, and the same atoms of each slab alone, for up to three pairs of endings. The values are those of the pair with the highest work of separation less the cost of its two cuts, which is the potential's less what the bare slabs gain in DFT. Band edges are those of the unstrained bulk crystals in HSE06, plus any spin–orbit shift from r²SCAN in VASP, lined up by the atoms' potentials in each slab's middle, and followed to the interface along any field there.", "check_against_measurements": {"summary": "The valence offsets were compared with published measurements on 103 pairs, whatever face was measured, and the conduction offsets on 40, many of them derived from measured gaps. They were 0.91 and 0.93 eV off (root mean square). Half of the valence offsets were within 0.38 eV, but 19 missed by over 1 eV, and the worst by 3.9 eV. Sorted afterwards, those with a face that is said to be made neutral by a partly filled plane, or with a warning of a field, did no better than predicting no change, and those with a gap of over 6 eV were about 1.2 eV off. The work and the dipole are unchecked. About a fifth of the library was added after this comparison: most of its magnets, ordered alloys and semimetals, every crystal of over 24 atoms, and those with Pr, Nd or a noble gas.", "properties": {"valence offset": {"bar": "missed, with a mean error in a change of 0.92 eV, against a bar of 0.35 and 1.76 for predicting no change", "least_change_taken_as_resolved": "0.95 eV"}, "conduction offset": {"bar": "missed, with a mean error in a change of 0.70 eV, against a bar of 0.35 and 1.42 for predicting no change", "least_change_taken_as_resolved": "0.95 eV"}}}, "warnings": ["Nothing tests how far the two crystals would react in time, or whether this interface could be grown. Other faces, endings or oxygen contents can give very different values."], "caution": "Some of these results are doubtful; see the notes after them.", "substrate": {"formula": "SrTiO3", "space_group": "Pm-3m", "lattice_lengths_A": [3.902, 3.902, 3.902], "face": "(110)", "cells_in_the_ending": 1, "outer_planes_before_relaxing": "O, SrTiO at 1.4 Å, O₂ at 2.8 Å (the cut goes through a plane of O₂, and leaves it partly filled, with O)", "on_the_relaxed_bare_face": "each element's outermost atom lies at a depth of 0.0 Å for O, 1.0 Å for Ti and 1.0 Å for Sr", "hse06_gap_eV": 3.34, "r2scan_rvv10_gap_without_spin_orbit_coupling_eV": 2.27, "spin_orbit_coupling_included": true, "bare_ionisation_energy_eV": 7.16, "bare_electron_affinity_eV": 3.82}, "film": {"formula": "Sr3SiO", "space_group": "Pnma", "lattice_lengths_A": [7.107, 10.057, 7.12], "face": "(001)", "cells_in_the_ending": 1, "outer_planes_before_relaxing": "Sr, Sr at 0.4 Å, Sr at 1.6 Å, Si₂O₂ at 2.0 Å (the cut goes through a plane of Sr₂, and leaves it partly filled, with Sr)", "on_the_relaxed_bare_face": "each element's outermost atom lies at a depth of 0.0 Å for Sr, 1.3 Å for O and 1.6 Å for Si", "note": "The lattice lengths are the unstrained crystal's, and the bare levels the strained film's.", "hse06_gap_eV": 0.68, "r2scan_rvv10_gap_without_spin_orbit_coupling_eV": 0.47, "spin_orbit_coupling_included": true, "bare_ionisation_energy_eV": 1.82, "bare_electron_affinity_eV": 1.14}, "fit": "1 cell of Sr₃SiO(001) on 3 of SrTiO₃(110), with [100] along [1-11], in 64.6 Å² and 175 atoms; the film is strained by −4.9% and −5.0% in the plane and +3.3% along its normal", "values": {"valence_offset_eV": 3.51, "conduction_offset_eV": 0.86, "work_of_separation_J_per_m2": 1.09, "shortest_distance_across_A": 2.47, "interface_dipole_eV": -1.83, "alignment": "a broken gap (type III), with the lower conduction edge in SrTiO₃ and the higher valence edge in Sr₃SiO"}, "standard_errors": {"work_of_separation_J_per_m2": 0.02, "valence_offset_eV": 0.2, "conduction_offset_eV": 0.2, "interface_dipole_eV": 0.2}, "definitions": {"valence_offset_eV": "The film's valence edge less the substrate's.", "conduction_offset_eV": "The film's conduction edge less the substrate's.", "work_of_separation_J_per_m2": "The energy to part the interface into two relaxed slabs, with the film still strained.", "shortest_distance_across_A": "The shortest distance between an atom of the substrate and one of the film.", "interface_dipole_eV": "How far joining raises the film's levels against the substrate's, from where a common vacuum level puts them.", "standard_errors": "Rough allowances for tied endings, a field in a slab, charge in r²SCAN's bands or a semimetal's gap on the k-mesh. They aren't statistical, and leave out the method's own error."}, "search": ["the learned potential PET-MAD, with D3's dispersion, relaxed 64 placings of 2 pairs of endings, and has a work of separation of 1.14 J/m² for this one", "SrTiO₃ ends, before relaxing and in one cell of its face, in O, SrTiO at 1.4 Å, O₂ at 2.8 Å (the cut goes through a plane of O₂, and leaves it partly filled, with O)", "Sr₃SiO ends, before relaxing and in one cell of its face, in Sr, Sr at 0.4 Å, Sr at 1.6 Å, Si₂O₂ at 2.0 Å (the cut goes through a plane of Sr₂, and leaves it partly filled, with Sr)"], "other_endings": ["in the same DFT with Sr₃SiO ending in Sr₂, Sr at 1.2 Å, Si₂O₂ at 1.6 Å, Sr at 2.0 Å, which ranks 0.00 J/m² behind: valence offset +3.49 eV, conduction offset +0.84 eV, dipole −1.77 eV and work of separation 1.04 J/m², with a bare ionisation energy of 1.90 eV for Sr₃SiO and Sr–O nearest across (its joined cell's furthest atom, of Sr, moved 2.47 Å; less sure, for a field in a slab, charge in r²SCAN's own bands and a rearranged joined cell)", "another pair of endings ties with the first, in this ranking or in the potential's alone, so its values could have come first"], "bonding": "shortest distance across 2.47 Å (Sr–O, the film's atom first); contacts within 1.17 times their covalent radii and 0.7 Å of both atoms' shortest: Sr–O 10.8 per nm² at 2.47–2.81 Å", "structure": {"cell_A": [[3.902, 5.518, 0.0], [-7.804, 5.518, 0.0], [0.0, 0.0, 60.48]], "symbols": "O Sr Ti O O O Sr Ti O O O Sr Ti O O O Sr Ti O O O Sr Ti O O O Sr Ti O O O Sr Ti O O O Sr Ti O O O Sr Ti O O O Sr Ti O O O Sr Ti O O O Sr Ti O O O Sr Ti O O O Sr Ti O O O Sr Ti O O O Sr Ti O O O Sr Ti O O O Sr Ti O O O Sr Ti O O O Sr Ti O O O Sr Ti O O Sr Sr Sr Si O O Si Sr Sr Sr Sr Sr Sr Si O O Si Sr Sr Sr Sr Sr Sr Si O O Si Sr Sr Sr Sr Sr Sr Si O O Si Sr Sr Sr Sr Sr Sr Si O O Si Sr Sr Sr Sr Sr Sr Si O O Si Sr Sr Sr Sr Sr Sr Si O O Si Sr Sr Sr", "substrate_atoms": 105, "positions_from_the_learned_potential_A": [[-5.85, 4.44, 7.51], [-3.9, 5.59, 8.59], [-1.95, 8.55, 8.54], [-3.9, 8.12, 8.41], [-1.95, 6.72, 9.83], [-1.95, 9.48, 10.09], [-3.9, 8.31, 11.36], [-1.95, 5.58, 11.31], [-3.9, 5.5, 11.32], [-5.85, 4.14, 12.71], [-1.95, 6.9, 12.71], [-3.9, 5.52, 14.08], [-1.95, 8.28, 14.08], [-3.9, 8.28, 14.08], [-1.95, 6.9, 15.46], [-5.85, 4.14, 15.46], [-3.9, 8.28, 16.84], [-1.95, 5.52, 16.84], [-3.9, 5.52, 16.84], [-5.85, 4.14, 18.22], [-1.95, 6.9, 18.22], [-3.9, 5.52, 19.6], [-1.95, 8.28, 19.6], [-3.9, 8.28, 19.6], [-1.94, 6.94, 21.1], [-5.85, 4.17, 21.0], [-3.9, 8.29, 22.28], [-1.94, 5.54, 22.35], [-3.9, 5.53, 22.43], [-1.85, 9.44, 23.68], [-1.89, 6.65, 24.0], [-3.89, 5.5, 24.94], [-1.94, 8.34, 25.09], [-3.9, 8.02, 25.14], [-2.09, 9.62, 26.4], [1.95, 4.44, 7.51], [0.0, 0.07, 8.59], [1.95, 3.03, 8.54], [0.0, 2.6, 8.41], [-5.85, 6.72, 9.83], [1.95, 3.96, 10.09], [0.0, 2.79, 11.36], [-5.85, 5.58, 11.31], [-3.9, 11.02, 11.32], [1.95, 4.14, 12.71], [-5.85, 6.9, 12.71], [0.0, 0.0, 14.08], [1.95, 2.76, 14.08], [0.0, 2.76, 14.08], [-5.85, 6.9, 15.46], [1.95, 4.14, 15.46], [0.0, 2.76, 16.84], [-5.85, 5.52, 16.84], [0.0, 0.0, 16.84], [1.95, 4.14, 18.22], [-5.85, 6.9, 18.22], [0.0, 0.0, 19.6], [1.95, 2.76, 19.6], [0.0, 2.76, 19.6], [-5.87, 6.94, 21.11], [1.95, 4.17, 21.0], [-0.01, 2.76, 22.28], [-5.87, 5.53, 22.35], [-3.91, 10.95, 22.47], [1.86, 3.93, 23.7], [-5.93, 6.66, 24.01], [-3.92, 10.98, 25.08], [1.99, 2.81, 25.09], [-0.03, 2.48, 25.56], [2.07, 4.08, 26.42], [-1.95, 4.44, 7.51], [0.0, 5.59, 8.59], [-1.95, 3.03, 8.54], [0.0, 8.12, 8.41], [1.95, 6.72, 9.83], [-1.95, 3.96, 10.09], [-3.9, 2.79, 11.36], [1.95, 5.58, 11.31], [0.0, 5.5, 11.32], [-1.95, 4.14, 12.71], [-1.95, 1.38, 12.71], [0.0, 5.52, 14.08], [-1.95, 2.76, 14.08], [-3.9, 2.76, 14.08], [-1.95, 1.38, 15.46], [-1.95, 4.14, 15.46], [-3.9, 2.76, 16.84], [1.95, 5.52, 16.84], [0.0, 5.52, 16.84], [-1.95, 4.14, 18.22], [-1.95, 1.38, 18.22], [0.0, 5.52, 19.6], [-1.95, 2.76, 19.6], [-3.9, 2.76, 19.6], [-1.93, 1.42, 21.11], [-1.96, 4.17, 21.0], [-3.88, 2.76, 22.26], [1.95, 5.54, 22.37], [0.0, 5.49, 22.42], [-1.95, 3.9, 23.69], [1.94, 6.68, 24.01], [0.0, 5.47, 25.06], [-1.96, 2.88, 25.19], [-0.01, 8.0, 25.51], [-2.03, 4.28, 26.33], [-0.27, 1.47, 52.97], [-3.24, 5.73, 52.94], [0.18, 6.29, 52.26], [-5.67, 6.33, 51.35], [2.3, 5.3, 51.73], [-1.91, 7.4, 51.68], [-1.74, 3.6, 51.38], [-3.75, 9.09, 51.65], [-1.05, 0.94, 49.67], [-4.55, 3.46, 49.97], [1.04, 3.73, 49.78], [-2.48, 6.28, 49.56], [-5.66, 6.35, 48.33], [0.19, 6.33, 47.84], [0.18, 2.19, 47.89], [-3.75, 4.92, 47.89], [-3.76, 9.05, 48.05], [-1.79, 3.56, 47.46], [-0.65, 0.51, 46.26], [-5.03, 3.62, 46.25], [1.3, 3.27, 45.93], [-3.08, 6.38, 45.94], [0.16, 6.31, 44.73], [-5.72, 6.26, 44.21], [2.12, 4.95, 44.26], [-1.78, 7.71, 44.26], [-1.74, 3.64, 44.3], [-3.72, 9.1, 43.78], [-0.96, 1.11, 42.58], [-4.39, 3.52, 42.58], [0.99, 3.87, 42.25], [-2.44, 6.28, 42.26], [-5.67, 6.34, 41.05], [0.21, 6.39, 40.53], [0.17, 2.19, 40.58], [-3.73, 4.95, 40.58], [-3.77, 9.02, 40.63], [-1.79, 3.56, 40.1], [-0.65, 0.51, 38.91], [-5.03, 3.62, 38.9], [1.3, 3.27, 38.58], [-3.08, 6.38, 38.59], [0.16, 6.31, 37.38], [-5.72, 6.26, 36.85], [2.12, 4.95, 36.9], [-1.78, 7.71, 36.9], [-1.74, 3.64, 36.95], [-3.72, 9.1, 36.43], [-0.96, 1.11, 35.23], [-4.39, 3.52, 35.23], [0.99, 3.87, 34.9], [-2.44, 6.28, 34.91], [-5.67, 6.34, 33.7], [0.21, 6.39, 33.22], [0.18, 2.19, 33.32], [-3.73, 4.97, 33.3], [-3.74, 9.08, 33.37], [-1.8, 3.56, 32.88], [-0.63, 0.57, 31.29], [-5.05, 3.71, 31.5], [1.46, 3.3, 31.41], [-3.01, 6.49, 31.04], [0.19, 6.31, 29.82], [-5.74, 6.3, 29.6], [2.01, 4.71, 29.59], [-1.7, 7.92, 29.47], [-1.82, 3.52, 29.99], [-3.8, 9.18, 28.48], [-4.15, 3.86, 28.03], [0.45, 3.09, 28.06]], "relaxed_positions_A": [[-5.85, 4.44, 7.51], [-3.9, 5.59, 8.59], [-1.95, 8.55, 8.54], [-3.9, 8.12, 8.41], [-1.95, 6.72, 9.83], [-1.95, 9.48, 10.09], [-3.9, 8.31, 11.36], [-1.95, 5.58, 11.31], [-3.9, 5.5, 11.32], [-5.85, 4.14, 12.71], [-1.95, 6.9, 12.71], [-3.9, 5.52, 14.08], [-1.95, 8.28, 14.08], [-3.9, 8.28, 14.08], [-1.95, 6.9, 15.46], [-5.85, 4.14, 15.46], [-3.9, 8.28, 16.84], [-1.95, 5.52, 16.84], [-3.9, 5.52, 16.84], [-5.85, 4.14, 18.22], [-1.95, 6.9, 18.22], [-3.9, 5.52, 19.6], [-1.95, 8.28, 19.6], [-3.9, 8.28, 19.6], [-1.94, 6.95, 21.1], [-5.85, 4.18, 21.0], [-3.9, 8.29, 22.28], [-1.94, 5.53, 22.35], [-3.9, 5.56, 22.43], [-1.8, 9.45, 23.69], [-1.88, 6.64, 24.01], [-3.9, 5.52, 24.95], [-1.93, 8.33, 25.08], [-3.9, 8.04, 25.04], [-2.14, 9.53, 26.42], [1.95, 4.44, 7.51], [0.0, 0.07, 8.59], [1.95, 3.03, 8.54], [0.0, 2.6, 8.41], [-5.85, 6.72, 9.83], [1.95, 3.96, 10.09], [0.0, 2.79, 11.36], [-5.85, 5.58, 11.31], [-3.9, 11.02, 11.32], [1.95, 4.14, 12.71], [-5.85, 6.9, 12.71], [0.0, 0.0, 14.08], [1.95, 2.76, 14.08], [0.0, 2.76, 14.08], [-5.85, 6.9, 15.46], [1.95, 4.14, 15.46], [0.0, 2.76, 16.84], [-5.85, 5.52, 16.84], [0.0, 0.0, 16.84], [1.95, 4.14, 18.22], [-5.85, 6.9, 18.22], [0.0, 0.0, 19.6], [1.95, 2.76, 19.6], [0.0, 2.76, 19.6], [-5.88, 6.94, 21.11], [1.95, 4.17, 21.0], [-0.02, 2.75, 22.28], [-5.86, 5.53, 22.35], [-3.91, 10.95, 22.47], [1.85, 3.93, 23.69], [-5.94, 6.65, 24.02], [-3.92, 10.98, 25.11], [2.0, 2.8, 25.08], [-0.04, 2.53, 25.5], [2.09, 4.06, 26.42], [-1.95, 4.44, 7.51], [0.0, 5.59, 8.59], [-1.95, 3.03, 8.54], [0.0, 8.12, 8.41], [1.95, 6.72, 9.83], [-1.95, 3.96, 10.09], [-3.9, 2.79, 11.36], [1.95, 5.58, 11.31], [0.0, 5.5, 11.32], [-1.95, 4.14, 12.71], [-1.95, 1.38, 12.71], [0.0, 5.52, 14.08], [-1.95, 2.76, 14.08], [-3.9, 2.76, 14.08], [-1.95, 1.38, 15.46], [-1.95, 4.14, 15.46], [-3.9, 2.76, 16.84], [1.95, 5.52, 16.84], [0.0, 5.52, 16.84], [-1.95, 4.14, 18.22], [-1.95, 1.38, 18.22], [0.0, 5.52, 19.6], [-1.95, 2.76, 19.6], [-3.9, 2.76, 19.6], [-1.93, 1.42, 21.1], [-1.97, 4.18, 20.99], [-3.88, 2.74, 22.26], [1.95, 5.53, 22.38], [-0.0, 5.49, 22.41], [-1.97, 3.89, 23.67], [1.94, 6.68, 24.01], [0.01, 5.45, 25.04], [-1.96, 2.88, 25.19], [-0.01, 7.99, 25.53], [-2.04, 4.31, 26.3], [-0.28, 1.44, 52.95], [-3.26, 5.69, 52.91], [0.16, 6.26, 52.24], [-5.69, 6.3, 51.32], [2.29, 5.26, 51.7], [-1.93, 7.37, 51.65], [-1.75, 3.57, 51.35], [-3.76, 9.05, 51.63], [-1.06, 0.91, 49.65], [-4.57, 3.43, 49.94], [1.03, 3.7, 49.75], [-2.49, 6.24, 49.53], [-5.67, 6.31, 48.3], [0.18, 6.3, 47.81], [0.17, 2.16, 47.86], [-3.77, 4.88, 47.87], [-3.77, 9.02, 48.03], [-1.8, 3.52, 47.43], [-0.67, 0.48, 46.23], [-5.04, 3.58, 46.23], [1.29, 3.24, 45.9], [-3.09, 6.34, 45.91], [0.15, 6.28, 44.7], [-5.73, 6.23, 44.18], [2.11, 4.91, 44.23], [-1.79, 7.68, 44.23], [-1.75, 3.6, 44.27], [-3.74, 9.07, 43.75], [-0.97, 1.07, 42.55], [-4.4, 3.49, 42.55], [0.98, 3.83, 42.23], [-2.45, 6.25, 42.23], [-5.69, 6.31, 41.03], [0.2, 6.36, 40.5], [0.16, 2.16, 40.55], [-3.74, 4.91, 40.55], [-3.79, 8.99, 40.6], [-1.8, 3.52, 40.08], [-0.67, 0.48, 38.88], [-5.04, 3.58, 38.87], [1.29, 3.24, 38.55], [-3.09, 6.34, 38.56], [0.15, 6.28, 37.35], [-5.73, 6.23, 36.83], [2.11, 4.91, 36.88], [-1.79, 7.68, 36.88], [-1.75, 3.6, 36.92], [-3.74, 9.07, 36.4], [-0.97, 1.07, 35.2], [-4.4, 3.49, 35.2], [0.98, 3.83, 34.87], [-2.45, 6.25, 34.88], [-5.69, 6.31, 33.67], [0.19, 6.35, 33.12], [0.17, 2.17, 33.28], [-3.74, 4.96, 33.25], [-3.74, 9.07, 33.35], [-1.82, 3.52, 32.91], [-0.63, 0.58, 31.21], [-5.02, 3.68, 31.44], [1.43, 3.34, 31.4], [-2.99, 6.47, 31.04], [0.17, 6.29, 29.73], [-5.71, 6.31, 29.47], [2.0, 4.7, 29.57], [-1.69, 7.9, 29.48], [-1.84, 3.46, 30.0], [-3.8, 9.15, 28.44], [-4.12, 3.86, 27.97], [0.45, 3.1, 28.02]], "largest_force_eV_per_A": 0.023}, "notes_on_the_results": {"warnings": ["The slab of SrTiO₃ carries a field, by which its levels are put 0.33 eV lower at the interface than in its middle. The values are less sure for that.", "SrTiO₃'s bare levels, and so the dipole, are those of its partly filled plane, and may be far from a real surface's. So may the line-up, where the crystals hardly bond.", "Sr₃SiO's bare levels, and so the dipole, are those of its partly filled plane, and may be far from a real surface's. So may the line-up, where the crystals hardly bond.", "In r²SCAN's narrower gaps the two crystals' bands overlap, so charge that passes between them may make the offsets too small."]}, "run_times": ["structure search with the learned potential PET-MAD and D3 (175 atoms): 544 s on 16 vCPUs (AMD EPYC).", "r²SCAN+rVV10 potentials and edges of a bulk crystal in our DFT code, 2 runs (5 to 20 atoms): 4 to 8 s each on 16 vCPUs (AMD EPYC).", "HSE06 band edges of a bulk crystal in our DFT code (5 atoms): 5 s on 16 vCPUs (Intel Xeon).", "HSE06 band edges of a bulk crystal in our DFT code (20 atoms): 11 s on 60 vCPUs (AMD EPYC).", "r²SCAN+rVV10 relaxation of a slab in our DFT code, 3 runs (105 to 175 atoms): 103 to 868 s each on 16 vCPUs (AMD EPYC).", "r²SCAN+rVV10 single point of a slab in our DFT code, 3 runs (105 to 175 atoms): 44 to 439 s each on 16 vCPUs (AMD EPYC, Intel Xeon).", "r²SCAN+rVV10 relaxation of a slab in our DFT code, 2 runs (70 atoms): 194 to 239 s each on 16 vCPUs (AMD EPYC).", "r²SCAN+rVV10 single point of a slab in our DFT code, 2 runs (70 atoms): 97 to 219 s each on 16 vCPUs (AMD EPYC, Intel Xeon)."]}